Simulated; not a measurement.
{"formula": "Y3PtGa5", "space_group": "P-62m", "property": "Bader charges", "method": {"name": "r²SCAN, with Bader's analysis of the density", "program": "our DFT code", "known_error": "In our tests on over 100 crystals, our DFT code's and VASP's mean charges of an element differed by 0.01 e in the median, and by about 0.3 e at most, in perchlorates, where our DFT code's match a calculation with all the electrons."}, "notes": ["Sites are numbered by element in the order of the structure's list, and are given only where an element's atoms differ by 0.05 e or more.", "A Bader charge is not an oxidation state: in a salt it's usually smaller, and in an alloy it also counts how the atoms share the space.", "Our own script averages the atoms' charges, and gives any maximum of the density on a bond between two like atoms of a non-metal or metalloid to those atoms.", "Electrons between the atoms, as in an electride, count as an atom's unless the density has a maximum there.", "The values leave out spin–orbit coupling."], "structure": {"cell": {"a": 6.944, "c": 4.251}, "sites": [["Y", "3f", 0.4155, 0, 0], ["Pt", "1a", 0, 0, 0], ["Ga", "2d", "1/3", "2/3", 0.5], ["Ga", "3g", 0.7595, 0, 0.5]], "relaxed_in": "r²SCAN", "starting_structure": "a guess, made by putting other elements into a known structure and scaling its cell"}, "values": {"mean_charges_e": {"Y": 1.61, "Pt": -1.69, "Ga": -0.62}, "charges_of_unlike_sites_e": {"Ga1": -1.33, "Ga2": -0.16}, "mean_basin_volumes_Å3": {"Y": 15.8, "Pt": 25.5, "Ga": 20.9}}, "ground_state": {"method": "r²SCAN", "program": "our DFT code", "energy_above_hull_meV_per_atom": 13, "magnetic_order": "none"}, "run_times": {"this_property": ["Our DFT code, r²SCAN single point with Bader charges (9 atoms, 588 k-points): 35 s on 4 vCPUs (AMD EPYC)."]}}